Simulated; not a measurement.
{"material": "amorphous Si₉₅Sr₅ oxynitride with 13% N", "family": "silicate, aluminate and oxynitride glasses", "design": {"Al": 0, "Mg": 0, "Sr": 5, "La": 0, "Y": 0, "Sc": 0, "Ta": 0, "Ti": 0, "nitrogen": 13}, "nominal_atomic_percent": {"Si": 33.56, "Sr": 1.77, "O": 56.27, "N": 8.41}, "method": "One small cell of this glass, which a learned potential quenched from the melt. r²SCAN in the DFT code relaxed the atoms without spin, in a cell whose volume the potential had set, and HSE06 was run on the result. A gap lies between a cell's highest filled and lowest empty levels at Γ, so tail and defect states count. The formation energy is from the elements' crystals and O₂ and N₂ molecules, with no correction. The quench is many orders of magnitude faster than any real melt's, and the glass has no hydrogen or pores, so a deposited film may be denser or lighter. This composition may crystallise, unmix or lose nitrogen when it is really melted.", "check_against_measurements": "None of these values has been checked against measurements.", "atoms_in_the_cell": {"N": 8, "O": 45, "Si": 28, "Sr": 1}, "shows_crystalline_order": false, "formation_energy_ev_per_atom": -2.551, "r2scan_gap_ev": 3.672, "hse06_gap_ev": 4.569, "relaxation": {"converged": true, "steps": 6, "energy_change_ev": -0.117, "largest_force_left_ev_per_angstrom": 0.045}, "structure_from_the_learned_potential": {"cubic_cell_side_angstrom": 10.517, "positions_angstrom": {"N": [[5.354, 0.89, 5.644], [7.484, 7.84, 7.889], [4.492, 7.984, 1.426], [5.067, 6.047, 3.59], [9.276, 8.965, 6.102], [0.075, 5.415, 4.053], [7.711, 0.636, 7.393], [8.148, 0.736, 4.692]], "O": [[9.192, 7.896, 3.638], [1.001, 0.79, 1.862], [7.551, 1.965, 9.768], [0.541, 6.851, 1.448], [2.674, 2.603, 2.249], [2.458, 5.661, 2.841], [4.874, 7.52, 6.898], [9.198, 2.956, 3.558], [3.076, 6.416, 5.345], [10.494, 4.463, 1.846], [7.15, 2.942, 5.198], [4.557, 6.192, 9.723], [1.909, 1.779, 10.167], [3.556, 3.888, 4.399], [6.897, 7.686, 2.718], [5.44, 9.893, 7.905], [6.126, 1.434, 2.999], [8.145, 9.924, 9.794], [5.159, 3.443, 10.496], [5.529, 2.101, 8.177], [1.062, 4.71, 6.44], [6.238, 8.252, 10.116], [2.156, 8.97, 2.439], [4.63, 9.691, 3.401], [10.009, 1.142, 9.03], [2.282, 7.85, 7.458], [3.535, 8.647, 9.566], [1.732, 10.302, 8.459], [3.144, 1.076, 4.284], [1.354, 2.281, 7.56], [8.925, 7.542, 10.314], [10.171, 9.227, 1.382], [3.437, 9.252, 5.605], [8.158, 5.413, 3.081], [6.128, 5.79, 1.096], [3.521, 0.216, 1.186], [0.902, 8.166, 9.726], [1.35, 2.659, 4.806], [0.264, 9.86, 3.944], [6.734, 9.2, 5.803], [0.821, 7.523, 5.233], [6.713, 4.527, 9.139], [9.704, 2.749, 6.159], [9.676, 6.325, 6.717], [7.604, 6.793, 5.337]], "Si": [[1.124, 1.255, 8.816], [5.525, 6.82, 2.262], [6.481, 1.578, 4.516], [10.396, 7.903, 0.43], [2.354, 1.398, 1.185], [7.895, 6.884, 3.742], [0.792, 3.101, 6.263], [0.902, 5.682, 2.51], [8.079, 10.177, 6.0], [8.506, 7.441, 6.563], [3.613, 5.51, 4.046], [0.779, 9.832, 2.417], [7.74, 8.335, 9.507], [10.208, 8.58, 4.737], [2.106, 8.75, 8.793], [5.94, 0.81, 7.277], [3.703, 9.349, 2.088], [8.681, 2.361, 4.972], [9.483, 4.474, 3.147], [4.162, 10.463, 4.789], [8.418, 0.808, 8.959], [3.382, 7.736, 6.251], [6.28, 2.93, 9.368], [6.058, 8.558, 7.162], [4.673, 7.749, 10.265], [2.715, 2.596, 3.902], [0.369, 5.967, 5.64], [5.601, 5.049, 10.287]], "Sr": [[7.355, 10.117, 2.088]]}}, "structure_relaxed_by_dft": {"cubic_cell_side_angstrom": 10.517, "positions_angstrom": {"N": [[5.348, 0.916, 5.644], [7.475, 7.867, 7.868], [4.528, 7.997, 1.43], [5.06, 6.062, 3.612], [9.265, 8.953, 6.096], [0.061, 5.404, 4.072], [7.691, 0.63, 7.367], [8.11, 0.73, 4.667]], "O": [[9.225, 7.861, 3.64], [0.991, 0.767, 1.872], [7.565, 1.994, 9.715], [0.533, 6.814, 1.433], [2.638, 2.617, 2.251], [2.456, 5.667, 2.835], [4.876, 7.514, 6.904], [9.191, 2.932, 3.573], [3.074, 6.41, 5.363], [10.508, 4.424, 1.876], [7.16, 2.954, 5.215], [4.574, 6.197, 9.727], [1.887, 1.786, 10.179], [3.547, 3.885, 4.397], [6.922, 7.681, 2.733], [5.419, 9.905, 7.884], [6.092, 1.498, 3.012], [8.156, 9.94, 9.753], [5.184, 3.455, 10.487], [5.527, 2.13, 8.162], [1.045, 4.695, 6.46], [6.242, 8.266, 10.08], [2.172, 8.954, 2.445], [4.643, 9.704, 3.395], [10.012, 1.126, 8.991], [2.299, 7.868, 7.462], [3.539, 8.65, 9.58], [1.745, 10.304, 8.479], [3.141, 1.082, 4.271], [1.374, 2.269, 7.555], [8.92, 7.552, 10.294], [10.19, 9.195, 1.386], [3.461, 9.252, 5.599], [8.162, 5.384, 3.078], [6.142, 5.803, 1.096], [3.499, 0.232, 1.205], [0.912, 8.167, 9.727], [1.333, 2.66, 4.803], [0.275, 9.841, 3.949], [6.7, 9.198, 5.761], [0.821, 7.508, 5.248], [6.726, 4.553, 9.131], [9.706, 2.723, 6.176], [9.673, 6.311, 6.745], [7.621, 6.78, 5.329]], "Si": [[1.126, 1.257, 8.817], [5.545, 6.816, 2.284], [6.452, 1.632, 4.524], [10.396, 7.879, 0.424], [2.326, 1.406, 1.198], [7.927, 6.855, 3.735], [0.791, 3.093, 6.266], [0.895, 5.66, 2.527], [8.056, 10.16, 5.971], [8.506, 7.416, 6.562], [3.608, 5.508, 4.047], [0.793, 9.803, 2.417], [7.746, 8.357, 9.485], [10.218, 8.565, 4.744], [2.116, 8.754, 8.803], [5.929, 0.83, 7.275], [3.713, 9.355, 2.087], [8.677, 2.35, 4.99], [9.489, 4.446, 3.161], [4.166, 10.471, 4.781], [8.418, 0.824, 8.916], [3.388, 7.735, 6.249], [6.288, 2.963, 9.342], [6.046, 8.574, 7.132], [4.685, 7.75, 10.269], [2.699, 2.599, 3.903], [0.357, 5.954, 5.659], [5.622, 5.06, 10.287]], "Sr": [[7.307, 10.158, 2.212]]}}, "run_times": ["a learned potential's quench at 7 K/ps in LAMMPS, 4 melts to a run, 4 runs (402 atoms): 3,374 to 3,933 s each on 4 vCPUs (AMD EPYC).", "a learned potential's quench of 6 small cells in LAMMPS (77 atoms): 315 s on 4 vCPUs (AMD EPYC).", "r²SCAN relaxation, 6 runs (76 to 82 atoms): 20 to 42 s each on 16 vCPUs (AMD EPYC, Intel Xeon).", "r²SCAN single point, 6 runs (76 to 82 atoms): 5 to 26 s each on 16 vCPUs (AMD EPYC, Intel Xeon).", "HSE06 single point, 6 runs (76 to 82 atoms): 10 to 16 s each on 16 vCPUs (AMD EPYC, Intel Xeon)."]}